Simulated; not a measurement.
{"film": "amorphous In–Ga–Zn oxide (In:Ga:Zn = 3:1:2)", "defect": "an oxygen vacancy", "series": "Oxygen vacancies in amorphous In–Ga–Zn oxide (In:Ga:Zn = 3:1:2), from site to site", "method": "Plane-wave PAW DFT in our DFT code, at the one k-point (¼, ¼, ¼) and at the film's own fixed lattice. r²SCAN found the structures, with the middle of a smooth cutoff at 330 eV in the searches and then at 540 eV. HSE06, DD-PBE0 and HISS are single points at those structures, at 510 eV. DD-PBE0 has 1/ε∞ = 0.26 of exact exchange, by the film's calculated ε∞, and HISS is a double range-separated hybrid. An even number of electrons was relaxed without spin, and then tested for a lower magnetic state in r²SCAN, but in the hybrids only at saddles with a narrow gap. \"HSE06, relaxed\" is no single point, but has each structure converged again in HSE06. At each charge DFT relaxed starting structures about the site, and for a full shell that stayed there a learned potential proposed more. The lowest form at the site was taken, which needn't be the lowest in the cell. Where hops were searched, it then settled, step by step, into any lower minimum that it reaches with its electrons kept, either over less than 0.2 eV or, if that minimum is no hop away, by a way no higher than its lowest hop. Values are for the settled form unless they say otherwise. A vacancy lies at that O site of the perfect film which is left over when all O are matched to those by the least movement, so it can move while trapped electrons stay on some of the same metals. An ionised one often settles at another site, and its main level then includes that move. Annealing, which wasn't done, would let an ionised one find lower sites and the glass close up further about it, and so raise its levels. A hop moves an O or H by over 1.5 Å to another site, or changes what an H is bonded to. It keeps any trapped electrons at every minimum and saddle on its way, and in r²SCAN has a barrier back of at least 0.15 eV. Its barrier is r²SCAN's highest saddle over the start, with no zero-point energy or correction for images. Where it has several, those within 0.1 eV of that one were tested too, and some lower ones, as where its prefactor is large. Its rate adds the waiting time over any of them that lengthens the wait by a quarter or more in some method. An untested one may still be the slowest. A rate is along that one way, and counts no time in any minimum but the start. A hop's end may fall further. A single hop may be undone, so these aren't the activation energies of diffusion. Climbing-image nudged elastic bands (NEBs) ran towards the likeliest neighbouring minima. A saddle was sought at each hump, and any that converged was relaxed down both sides, until saddles, or NEBs with no hump, joined the two ends, or a few rounds had run. The lowest hops found are given, with each sort of end in turn. Rates are from harmonic transition-state theory with quantum modes and no thermal expansion, times Skodje and Truhlar's tunnelling factor for a parabolic barrier. A prefactor is one saddle's rate divided by exp(−barrier/kT), so it includes the zero-point energy, which the barrier leaves out. Every method's rate has r²SCAN's prefactor, in which any other mode within 15 cm⁻¹ of zero counts as 15. The modes are the whole cell's, at the lower cutoff. Structures and charges are r²SCAN's. In, Ga and Zn count as bonded to O within 2.65, 2.35 and 2.5 Å, and to H within 2.45, 2.2 and 2.25. A bond to O is broken or made if it passes that by 0.15 Å on both sides. Coordinates are in Å from the O, the vacant site, the H or the middle of two H.", "film's_making": "The film is modelled by 7 cubic, periodic and stoichiometric cells of 168 atoms, with no surface and no hydrogen of their own. A learned potential cooled each from a melt, at 10 K/ps from 1,900 to 700 K, at no pressure. 1 more of this film's cells was dropped for beginning to crystallise. r²SCAN relaxed the cells to zero pressure, though a cube keeps a shear stress of about 1 GPa, and aged them: it put a vacancy (neutral, and +2) or a proton at each O, or a hydride beside each metal atom, relaxed, undid that and relaxed again, and kept any form that was over 0.04 eV lower with no O–O or metal–metal bond. A wider search can still find lower ones. A sputtered or ALD film isn't made so, and its structure may differ.", "known_errors": "At 34 sites r²SCAN's search was repeated with twice the effort and another seed. Of their 50 lowest barriers, 37 stayed within 0.05 eV. The rest moved by a median of 24%, and three several-fold, mostly as the defect began in another form. At the full cutoff and with opposite finite differences, 12 hops' r²SCAN prefactors moved by 0.08 of a decade (root mean square; 20%), but the harmonic approximation itself wasn't tested. Converged again in cells eight times as large, in r²SCAN at the lower cutoff, 61 barriers moved by 0.10 eV (root mean square; 12% of their mean), and most where the defect rearranges the film widely. Nine more had saddles whose filled level lay over r²SCAN's conduction edge or within 0.3 eV of it, and at least four of those ionised. Even with their electrons kept at the defect, the nine fell by 25% on average (17% in HSE06 at those structures), and two by over 75%. At the same structures, 31 r²SCAN barriers differed in VASP by 0.05 eV (root mean square; 6%). Against the RPA at the same structures, 36 barriers of defects with H were on average 12% lower in r²SCAN, and 7 to 8% in HSE06 and DD-PBE0, while HISS's scattered by 12%. For 24 of bare vacancies, the root mean square difference was 5% in HSE06 and DD-PBE0, 10% in r²SCAN and 14% in HISS. ", "lab_check": "We found no measured barrier or rate that is known to be this defect's, so these values are unchecked. Models of films' anneals and transistors' drift that were built on like calculations have missed their tests against measurements.", "cell": {"atoms": "In36 Ga12 Zn24 O96", "side_Å": 12.97, "film's_density_g/cm³": 6.19}, "site": "cell 1, site 101 (In2Ga), an O that was chosen at random, apart from its cell's others", "charges": [{"charge": "+2", "start": {"vacant_O_site_in_the_perfect_film,_which_isn't_the_chosen_one": {"its_metals_(and_how_many_O_each_has)": "Ga at 1.90 Å (5 O), Zn at 2.08 Å (4 O), In at 2.20 Å (6 O), In at 2.22 Å (6 O)", "Bader_charge_e": -1.31, "electron's_potential_energy_over_the_mean_at_O_eV": 0.38}}, "search": "25 relaxations at neighbouring places, 59 NEBs and 76 saddles, after pooling with another search in this cell", "hops": [{"hop": "the vacancy moves", "saddles_on_the_way": 9, "at_the_highest": "a rearrangement on the way", "film's_change": {"furthest_move": "O by 2.30 Å", "move_over_0.5_Å": "3 O, 2 Zn and 2 In", "bonds_broken": "2 In–O and 4 Zn–O", "bonds_made": "1 In–O, 2 Ga–O and 2 Zn–O"}, "saddle": {"its_unstable_mode_moves_most": "O", "moving_O's_metals": "In at 2.05 Å (5 O), In at 2.09 Å (5 O)", "atoms_within_3.5_Å_of_the_moving_O_xyz": "O 0.00 0.00 0.00; In 0.53 1.41 -1.40; In -1.38 -0.92 1.26; Zn 1.31 -0.09 2.30; O 1.37 -1.94 1.59; In -1.44 -1.23 -2.17; O -1.35 -2.59 0.01; O 0.66 -0.10 -2.94; O -1.41 2.08 -1.76; O -0.44 -0.46 3.07; O 2.29 1.57 1.51; Zn -2.82 1.48 -0.48; O -3.04 -0.29 -1.19; Zn 0.96 3.01 1.13; O -2.86 0.70 1.61", "imaginary_wavenumber_cm⁻¹": 133}, "end": {"metals_about_the_emptied_site": "In2Zn2"}, "end_over_the_start_eV": {"r²SCAN": 0.72, "HSE06": 0.68, "DD-PBE0": 0.69, "HISS": 0.7, "HSE06, relaxed": 0.67}, "barrier_eV": {"r²SCAN": 0.97, "HSE06": 0.92, "DD-PBE0": 0.93, "HISS": 0.94, "HSE06, relaxed": 0.92}, "barrier's_range_across_methods": {"eV": 0.05, "percent_of_their_mean": 5}, "zero-point_change_eV": 0.04, "rates": {"100 °C": {"prefactor_THz": 0.46, "log10_of_the_rate_per_second": {"r²SCAN": -1.4, "HSE06": -0.8, "DD-PBE0": -0.9, "HISS": -1.1, "HSE06, relaxed": -0.7}, "range_in_decades": 0.7}, "250 °C": {"prefactor_THz": 0.56, "log10_of_the_rate_per_second": {"r²SCAN": 2.4, "HSE06": 2.8, "DD-PBE0": 2.8, "HISS": 2.7, "HSE06, relaxed": 2.9}, "range_in_decades": 0.5}, "400 °C": {"prefactor_THz": 0.61, "log10_of_the_rate_per_second": {"r²SCAN": 4.5, "HSE06": 4.9, "DD-PBE0": 4.8, "HISS": 4.7, "HSE06, relaxed": 4.9}, "range_in_decades": 0.4}}}, {"hop": "the vacancy moves", "saddles_on_the_way": 6, "film's_change": {"furthest_move": "O by 2.16 Å", "move_over_0.5_Å": "6 O, 2 In, 1 Zn and 1 Ga", "bonds_broken": "4 In–O and 4 Zn–O", "bonds_made": "3 In–O, 1 Ga–O and 3 Zn–O"}, "saddle": {"its_unstable_mode_moves_most": "O", "moving_O's_metals": "Zn at 1.93 Å (4 O), In at 2.08 Å (6 O), In at 2.43 Å (6 O)", "atoms_within_3.5_Å_of_the_moving_O_xyz": "O 0.00 0.00 0.00; Zn 1.86 0.34 -0.37; In -1.35 1.46 0.61; In -2.06 -1.27 -0.18; O 1.26 0.73 -2.24; O -2.12 -0.16 1.64; Zn -0.63 -1.20 2.35; Ga -0.27 -0.35 -2.76; O -1.46 -1.65 -2.14; O 1.26 -0.86 2.74; O -0.59 2.98 -0.78; O -1.11 -2.75 1.06; O -3.00 0.64 -0.86; Zn 1.29 1.10 2.82; O 3.11 -1.09 0.12", "imaginary_wavenumber_cm⁻¹": 63}, "end": {"metals_about_the_emptied_site": "In2Zn2"}, "end_over_the_start_eV": {"r²SCAN": 0.76, "HSE06": 0.68, "DD-PBE0": 0.67, "HISS": 0.53, "HSE06, relaxed": 0.68}, "barrier_eV": {"r²SCAN": 0.98, "HSE06": 0.94, "DD-PBE0": 0.93, "HISS": 0.83, "HSE06, relaxed": 0.93}, "barrier's_range_across_methods": {"eV": 0.15, "percent_of_their_mean": 16}, "zero-point_change_eV": 0.06, "rates": {"100 °C": {"prefactor_THz": 0.44, "log10_of_the_rate_per_second": {"r²SCAN": -1.5, "HSE06": -1.0, "DD-PBE0": -1.0, "HISS": 0.4, "HSE06, relaxed": -0.9}, "range_in_decades": 2.0}, "250 °C": {"prefactor_THz": 0.59, "log10_of_the_rate_per_second": {"r²SCAN": 2.4, "HSE06": 2.8, "DD-PBE0": 2.8, "HISS": 3.8, "HSE06, relaxed": 2.8}, "range_in_decades": 1.4}, "400 °C": {"prefactor_THz": 0.67, "log10_of_the_rate_per_second": {"r²SCAN": 4.5, "HSE06": 4.8, "DD-PBE0": 4.8, "HISS": 5.6, "HSE06, relaxed": 4.9}, "range_in_decades": 1.1}}}, {"hop": "the vacancy moves", "saddles_on_the_way": 8, "film's_change": {"furthest_move": "O by 2.57 Å", "move_over_0.5_Å": "7 O, 4 Zn and 1 In", "bonds_broken": "7 In–O and 9 Zn–O", "bonds_made": "3 In–O, 2 Ga–O and 8 Zn–O"}, "saddle": {"its_unstable_mode_moves_most": "O", "moving_O's_metals": "Zn at 1.95 Å (4 O), Zn at 1.95 Å (4 O), In at 2.05 Å (6 O)", "atoms_within_3.5_Å_of_the_moving_O_xyz": "O 0.00 0.00 0.00; Zn 0.84 -1.73 0.30; Zn -1.44 -0.44 1.24; In 0.22 0.96 -1.80; O 0.00 -1.64 2.09; O -1.11 2.52 -0.92; Zn 2.77 0.78 0.57; O 2.37 1.29 -1.25; O 1.16 -0.82 -2.66; O 2.72 -1.37 0.65; In -0.68 -1.89 -2.40; O -1.27 0.57 2.96; In 0.91 0.06 3.14; O -1.56 0.08 -2.88; O -3.19 -0.68 0.61; O 0.26 -3.17 -0.97; Zn -0.22 3.33 0.55", "imaginary_wavenumber_cm⁻¹": 74}, "end": {"metals_about_the_emptied_site": "InZn2"}, "end_over_the_start_eV": {"r²SCAN": 0.62, "HSE06": 0.5, "DD-PBE0": 0.49, "HISS": 0.35, "HSE06, relaxed": 0.5}, "barrier_eV": {"r²SCAN": 1.21, "HSE06": 1.12, "DD-PBE0": 1.13, "HISS": 1.06, "HSE06, relaxed": 1.13}, "barrier's_range_across_methods": {"eV": 0.15, "percent_of_their_mean": 13}, "zero-point_change_eV": 0.04, "rates": {"100 °C": {"prefactor_THz": 1.8, "log10_of_the_rate_per_second": {"r²SCAN": -4.1, "HSE06": -2.9, "DD-PBE0": -3.0, "HISS": -2.1, "HSE06, relaxed": -3.0}, "range_in_decades": 2.0}, "250 °C": {"prefactor_THz": 2.3, "log10_of_the_rate_per_second": {"r²SCAN": 0.7, "HSE06": 1.6, "DD-PBE0": 1.5, "HISS": 2.1, "HSE06, relaxed": 1.5}, "range_in_decades": 1.5}, "400 °C": {"prefactor_THz": 2.6, "log10_of_the_rate_per_second": {"r²SCAN": 3.3, "HSE06": 4.0, "DD-PBE0": 4.0, "HISS": 4.5, "HSE06, relaxed": 4.0}, "range_in_decades": 1.1}}}]}, {"charge": "0", "start": {"vacant_O_site_in_the_perfect_film": {"its_metals_(and_how_many_O_each_has)": "Ga at 1.95 Å (5 O), In at 2.06 Å (5 O), In at 2.10 Å (6 O)", "Bader_charge_e": -1.31, "electron's_potential_energy_over_the_mean_at_O_eV": 0.41}, "trapped_electrons": {"of_the_highest_filled_level": "In with 4 O has 20% (and gains 0.62 e), In with 5 O has 16% (and gains 0.46 e)", "closest_of_those_metals": "In–In at 2.96 Å, against 3.61 in the perfect film"}}, "search": "12 relaxations at neighbouring places, 12 NEBs and 13 saddles", "ionising": "It can give electrons to the conduction band. In r²SCAN the lowest such way found has its top 0.44 eV over the start. That is only an upper bound, and has no rate, since the band lies well over its true edge at this k-point. That way is lower than any hop that was found at this charge, so in r²SCAN it would probably ionise first.", "hops": [{"hop": "the vacancy moves", "saddles_on_the_way": 1, "film's_change": {"furthest_move": "O by 2.10 Å", "move_over_0.5_Å": "3 O", "bonds_broken": "1 In–O", "bonds_made": "2 In–O and 1 Ga–O"}, "saddle": {"its_unstable_mode_moves_most": "O", "moving_O's_metals": "In at 2.02 Å (4 O), In at 2.03 Å (5 O)", "atoms_within_3.5_Å_of_the_moving_O_xyz": "O 0.00 0.00 0.00; In -1.95 -0.14 0.51; In 1.15 0.66 -1.54; O 2.32 1.51 0.00; Ga 1.28 2.27 1.29; O -1.71 -2.19 1.02; O -2.48 1.73 -0.14; In -0.58 -2.43 -1.93; O 2.59 -1.01 -1.52; O 0.09 2.66 -1.91", "imaginary_wavenumber_cm⁻¹": 183}, "end": {"trapped_electrons": {"of_the_highest_filled_level": "In with 3 O has 29% (and gains 0.81 e), In with 5 O has 8% (and gains 0.22 e)", "closest_of_those_metals": "In–In at 3.29 Å, against 3.46 in the perfect film"}, "metals_about_the_emptied_site": "In3"}, "end_over_the_start_eV": {"r²SCAN": 1.09, "HSE06": 1.19, "DD-PBE0": 1.2, "HISS": 1.31, "HSE06, relaxed": 1.2}, "barrier_eV": {"r²SCAN": 1.83, "HSE06": 2.03, "DD-PBE0": 2.11, "HISS": 2.38, "HSE06, relaxed": 2.02}, "barrier's_range_across_methods": {"eV": 0.55, "percent_of_their_mean": 27}, "zero-point_change_eV": -0.02, "rates": {"100 °C": {"prefactor_THz": 45.0, "log10_of_the_rate_per_second": {"DD-PBE0": -14.8}}, "250 °C": {"prefactor_THz": 44.0, "log10_of_the_rate_per_second": {"DD-PBE0": -6.6}}, "400 °C": {"prefactor_THz": 44.0, "log10_of_the_rate_per_second": {"DD-PBE0": -2.1}}}, "notes": ["At the saddle, in r²SCAN, HSE06, HISS and relaxed HSE06, the highest filled level lies over the conduction edge or within 0.3 eV of it, so in a larger cell the band may take its electrons."]}], "notes": ["At the start, in r²SCAN, the highest filled level lies over the conduction edge or within 0.3 eV of it, so in a larger cell the band may take its electrons."]}], "note_on_the_runs": "A run of rough relaxations has up to four, with the time of all and the steps of the longest.", "run_times": ["rough r²SCAN relaxations of a search, in our DFT code, 12 runs (167 atoms): 262 to 571 s each on 8 vCPUs (AMD EPYC).", "rough r²SCAN bands, with their saddles and descents, in our DFT code, 71 runs (167 atoms): 103 to 2,624 s each on 8 vCPUs (AMD EPYC, AMD EPYC 9755, Intel Xeon).", "a rough r²SCAN saddle and its descents, in our DFT code, 7 runs (167 atoms): 515 to 777 s each on 4 vCPUs (AMD EPYC, AMD EPYC 9755).", "r²SCAN saddle search and single point, in our DFT code, 5 runs (167 atoms): 251 to 540 s each on 8 vCPUs (AMD EPYC, AMD EPYC 9755).", "single points in HSE06, DD-PBE0, HISS, with the search for lower states, in our DFT code, 2 runs (167 atoms): 43 s each on one H100.", "HSE06 saddle search and single point, in our DFT code (167 atoms): 41 s on one H100.", "r²SCAN relaxation and single point, in our DFT code, 4 runs (167 atoms): 231 to 511 s each on 8 vCPUs (AMD EPYC, AMD EPYC 9755).", "HSE06 relaxation and single point, in our DFT code (167 atoms): 23 s on one H100.", "the whole cell's rough r²SCAN force constants, by finite differences, in our DFT code, 4 runs (167 atoms): 171 to 215 s each on one H100.", "single points in HSE06, DD-PBE0, HISS, with the search for lower states, in our DFT code, 6 runs (167 atoms): 39 to 115 s each on one H200.", "HSE06 saddle search and single point, in our DFT code, 3 runs (167 atoms): 29 to 43 s each on one H200.", "HSE06 relaxation and single point, in our DFT code, 3 runs (167 atoms): 24 to 34 s each on one H200.", "the whole cell's rough r²SCAN force constants, by finite differences, in our DFT code, 3 runs (167 atoms): 167 to 225 s each on one H200.", "single points in r²SCAN, HSE06, DD-PBE0, HISS, with the search for lower states, in our DFT code, 2 runs (167 atoms): 43 to 45 s each on one H100."]}